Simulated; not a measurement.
{"series": "Adsorption of trimethylsilyl compounds, Me3SiX, on chlorinated rutile TiO₂(110), with 2.6 terminal Cl and 2.6 bridging Cl per nm²", "what_changes": "the group X", "about": "These values are gathered from the members' own records, and the series may have further members that aren't given here. A pair of members is compared in the methods that have both. The methods disagree on it if two put it in opposite orders, each by more than any stated margin, and it's otherwise too close to tell if one is within that margin. Signs are counted likewise. A percentage is null where the mean size is within the margin. Agreement between methods doesn't show that they're right.", "quantities": [{"quantity": "adsorption energy, in eV", "methods_and_checks": ["Plane-wave PAW DFT, with one adsorbate in a periodic slab's cell. A learned potential proposed the poses, r²SCAN+rVV10 relaxed the best, and the other functionals took its lowest structure, which they relaxed again on metals and left as it was elsewhere, so another form may be lower in them. Each value is for the lowest structure found in which the adsorbate stays whole, counted from the clean slab and the free adsorbate, and is negative for binding. A member that reacted in every start, or in effect in its lowest structure, is missing. Reactions weren't searched for and no barrier was calculated, so a member with no remark on a lower product may be only metastable too. Members can also differ in their cell, as each one's coverage shows, and unlike surfaces in their slab's thickness and in how fully they're ended."], "members": [{"member": "SiHMe3", "note": "0.9 per nm²; H bonded to the surface's Ti at 2.08 Å; the search also met a lower product of a reaction, at -2.14 eV in r²SCAN+rVV10; its class is unchecked against measurements", "r²SCAN+rVV10": -0.92, "rev-vdW-DF2": -0.79, "RPBE-D3": -0.87, "HSE06-D3": -1.11, "ωB97M-V": -1.01}, {"member": "SiMe4", "note": "0.9 per nm²; C partly bonded to the surface's Ti at 2.82 Å; the search also met a lower product of a reaction, at -1.21 eV in r²SCAN+rVV10; its class is unchecked against measurements", "r²SCAN+rVV10": -0.64, "rev-vdW-DF2": -0.53, "RPBE-D3": -0.67, "HSE06-D3": -0.81, "ωB97M-V": -0.71}, {"member": "SiMe3Cl", "note": "0.9 per nm²; Cl bonded to the surface's Ti at 2.82 Å; its class is unchecked against measurements", "r²SCAN+rVV10": -0.8, "rev-vdW-DF2": -0.69, "RPBE-D3": -0.65, "HSE06-D3": -0.97, "ωB97M-V": -0.89}, {"member": "SiMe3(NMe2)", "note": "0.9 per nm²; C partly bonded to the surface's Ti at 2.90 Å; its class is unchecked against measurements; its own record has a doubt", "r²SCAN+rVV10": -0.87, "rev-vdW-DF2": -0.77, "RPBE-D3": -0.88, "HSE06-D3": -0.95}, {"member": "SiMe3(NHSiMe3)", "note": "0.9 per nm²; C partly bonded to the surface's Ti at 2.81 Å; its class is unchecked against measurements", "r²SCAN+rVV10": -0.9, "rev-vdW-DF2": -0.76, "RPBE-D3": -0.92, "HSE06-D3": -1.12, "ωB97M-V": -0.98}], "agreement": {"margin": 0.05, "all methods": {"on_each_member's_sign": {"agree": 5, "disagree": 0}, "on_each_pair's_order": {"agree": 5, "disagree": 0, "too_close_to_tell": 5}}, "rev-vdW-DF2 against r²SCAN+rVV10": {"on_each_member's_sign": {"agree": 5, "disagree": 0}, "on_each_pair's_order": {"agree": 7, "disagree": 0, "too_close_to_tell": 3}, "mean_difference": 0.118, "mean_absolute_difference_as_percent_of_the_mean_size": 14.3, "mean_absolute_difference_in_changes_between_members_as_percent_of_their_mean_size": 15.2}, "RPBE-D3 against r²SCAN+rVV10": {"on_each_member's_sign": {"agree": 5, "disagree": 0}, "on_each_pair's_order": {"agree": 6, "disagree": 0, "too_close_to_tell": 4}, "mean_difference": 0.028, "mean_absolute_difference_as_percent_of_the_mean_size": 6.3, "mean_absolute_difference_in_changes_between_members_as_percent_of_their_mean_size": 65.2}, "HSE06-D3 against r²SCAN+rVV10": {"on_each_member's_sign": {"agree": 5, "disagree": 0}, "on_each_pair's_order": {"agree": 6, "disagree": 0, "too_close_to_tell": 4}, "mean_difference": -0.166, "mean_absolute_difference_as_percent_of_the_mean_size": 20.1, "mean_absolute_difference_in_changes_between_members_as_percent_of_their_mean_size": 45.5}, "ωB97M-V against r²SCAN+rVV10": {"on_each_member's_sign": {"agree": 4, "disagree": 0}, "on_each_pair's_order": {"agree": 5, "disagree": 0, "too_close_to_tell": 1}, "mean_difference": -0.0825, "mean_absolute_difference_as_percent_of_the_mean_size": 10.1, "mean_absolute_difference_in_changes_between_members_as_percent_of_their_mean_size": 7.4}}}]}